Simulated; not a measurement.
{"material": "Pm-3m CsAu(110) on C2/m AlWO₄(20-1)", "family": "junctions of semiconductors and insulators", "design": {"substrate": "AlWO4", "film": "CsAu", "fit": 1}, "method": "One abrupt interface between two stoichiometric slabs in vacuum, at 0 K, with the film strained to the substrate. Indices are on the axes of each space group's standard setting. Each crystal was relaxed beforehand in r²SCAN+rVV10 in VASP. The learned potential PET-MAD ranked its faces and endings, and with D3 chose the arrangement, and but for magnetic metals and some other magnets set the film's thinning and inner displacements and each slab's far face, which DFT holds as they are. r²SCAN+rVV10 in our DFT code (PAW, 480 eV, dipole correction) relaxed up to 6 Å on each side of the interface, and the same atoms of each slab alone, for up to three pairs of endings. The values are those of the pair with the highest work of separation less the cost of its two cuts, which is the potential's less what the bare slabs gain in DFT. Band edges are those of the unstrained bulk crystals in HSE06, plus any spin–orbit shift from r²SCAN in VASP, lined up by the atoms' potentials in each slab's middle, and followed to the interface along any field there.", "check_against_measurements": {"summary": "The valence offsets were compared with published measurements on 103 pairs, whatever face was measured, and the conduction offsets on 40, many of them derived from measured gaps. They were 0.91 and 0.93 eV off (root mean square). Half of the valence offsets were within 0.38 eV, but 19 missed by over 1 eV, and the worst by 3.9 eV. Sorted afterwards, those with a face that is said to be made neutral by a partly filled plane, or with a warning of a field, did no better than predicting no change, and those with a gap of over 6 eV were about 1.2 eV off. The work and the dipole are unchecked. About a fifth of the library was added after this comparison: most of its magnets, ordered alloys and semimetals, every crystal of over 24 atoms, and those with Pr, Nd or a noble gas.", "properties": {"valence offset": {"bar": "missed, with a mean error in a change of 0.92 eV, against a bar of 0.35 and 1.76 for predicting no change", "least_change_taken_as_resolved": "0.95 eV"}, "conduction offset": {"bar": "missed, with a mean error in a change of 0.70 eV, against a bar of 0.35 and 1.42 for predicting no change", "least_change_taken_as_resolved": "0.95 eV"}}}, "warnings": ["Nothing tests how far the two crystals would react in time, or whether this interface could be grown. Other faces, endings or oxygen contents can give very different values."], "caution": "Some of these results are doubtful; see the notes after them.", "substrate": {"formula": "AlWO4", "space_group": "C2/m", "lattice_lengths_A": [9.084, 5.71, 4.547], "face": "(20-1)", "cells_in_the_ending": 1, "outer_planes_before_relaxing": "O₂, Al₂W₂O₄ at 1.5 Å, O₂ at 2.9 Å", "on_the_relaxed_bare_face": "each element's outermost atom lies at a depth of 0.0 Å for O, 1.4 Å for W and 1.5 Å for Al", "hse06_gap_eV": 2.33, "r2scan_rvv10_gap_without_spin_orbit_coupling_eV": 1.41, "spin_orbit_coupling_included": true, "bare_ionisation_energy_eV": 7.61, "bare_electron_affinity_eV": 5.27}, "film": {"formula": "CsAu", "space_group": "Pm-3m", "lattice_lengths_A": [4.21, 4.21, 4.21], "face": "(110)", "cells_in_the_ending": 1, "outer_planes_before_relaxing": "CsAu, CsAu at 3.0 Å", "on_the_relaxed_bare_face": "each element's outermost atom lies at a depth of 0.0 Å for Cs and 0.3 Å for Au", "note": "The lattice lengths are the unstrained crystal's, and the bare levels the strained film's.", "hse06_gap_eV": 1.07, "r2scan_rvv10_gap_without_spin_orbit_coupling_eV": 1.21, "spin_orbit_coupling_included": true, "bare_ionisation_energy_eV": 3.33, "bare_electron_affinity_eV": 2.26}, "fit": "3 cells of CsAu(110) on 2 of AlWO₄(20-1), with [1-10] along [010], in 71.9 Å² and 216 atoms; the film is strained by −0.2% and −4.1% in the plane and +1.1% along its normal", "values": {"valence_offset_eV": 1.27, "conduction_offset_eV": 0.01, "work_of_separation_J_per_m2": 0.55, "shortest_distance_across_A": 2.94, "interface_dipole_eV": -3.01, "alignment": "between types I and II, as the two conduction edges are nearly level"}, "standard_errors": {}, "definitions": {"valence_offset_eV": "The film's valence edge less the substrate's.", "conduction_offset_eV": "The film's conduction edge less the substrate's.", "work_of_separation_J_per_m2": "The energy to part the interface into two relaxed slabs, with the film still strained.", "shortest_distance_across_A": "The shortest distance between an atom of the substrate and one of the film.", "interface_dipole_eV": "How far joining raises the film's levels against the substrate's, from where a common vacuum level puts them."}, "search": ["the learned potential PET-MAD, with D3's dispersion, relaxed 32 placings, and has a work of separation of 0.56 J/m² for this one", "AlWO₄ ends, before relaxing and in one cell of its face, in O₂, Al₂W₂O₄ at 1.5 Å, O₂ at 2.9 Å", "CsAu ends, before relaxing and in one cell of its face, in CsAu, CsAu at 3.0 Å"], "other_endings": [], "bonding": "shortest distance across 2.94 Å (Cs–O, the film's atom first); contacts within 1.17 times their covalent radii and 0.7 Å of both atoms' shortest: Cs–O 11.1 per nm² at 2.94–3.41 Å, Cs–Al 1.4 per nm² at 3.80 Å", "structure": {"cell_A": [[5.71, 0.0, 0.0], [0.0, 12.6, 0.0], [0.0, 0.0, 60.48]], "symbols": "O O Al O O W W O O Al O O O O Al O O W W O O Al O O O O Al O O W W O O Al O O O O Al O O W W O O Al O O O O Al O O W W O O Al O O O O Al O O W W O O Al O O O O Al O O W W O O Al O O O O Al O O W W O O Al O O O O Al O O W W O O Al O O O O Al O O W W O O Al O O O O Al O O W W O O Al O O O O Al O O W W O O Al O O O O Al O O W W O O Al O O O O Al O O W W O O Al O O Cs Au Cs Au Cs Au Cs Au Cs Au Cs Au Cs Au Cs Au Cs Au Cs Au Cs Au Cs Au Cs Au Cs Au Cs Au Cs Au Cs Au Cs Au Cs Au Cs Au Cs Au Cs Au Cs Au Cs Au", "substrate_atoms": 168, "positions_from_the_learned_potential_A": [[2.86, 6.33, 7.06], [5.71, 6.24, 7.31], [5.71, 3.15, 8.63], [4.25, 4.3, 8.43], [1.46, 4.3, 8.43], [4.19, 6.26, 8.44], [1.53, 6.26, 8.45], [4.3, 1.93, 8.43], [1.41, 1.94, 8.43], [2.85, 3.08, 8.79], [5.71, 6.3, 9.8], [2.85, 6.25, 9.93], [5.71, 3.16, 10.4], [2.86, 3.11, 10.58], [2.85, 0.03, 11.73], [1.39, 1.23, 11.82], [4.32, 1.22, 11.82], [1.3, 3.13, 11.89], [4.41, 3.13, 11.89], [4.31, 5.04, 11.82], [1.4, 5.04, 11.82], [2.85, 6.24, 11.93], [2.85, 3.15, 13.17], [5.71, 3.11, 13.36], [2.85, 0.01, 13.66], [2.85, 6.27, 13.85], [2.85, 3.17, 15.04], [1.41, 4.39, 15.14], [4.3, 4.39, 15.14], [1.3, 6.29, 15.15], [4.41, 6.29, 15.15], [1.45, 1.89, 15.15], [4.26, 1.89, 15.15], [5.71, 3.11, 15.25], [2.85, 6.3, 16.44], [5.71, 6.27, 16.63], [2.85, 3.16, 16.93], [5.71, 3.13, 17.12], [5.71, 0.02, 18.32], [4.26, 1.24, 18.42], [1.45, 1.24, 18.42], [4.16, 3.14, 18.42], [1.55, 3.14, 18.42], [1.45, 5.04, 18.43], [4.26, 5.04, 18.43], [5.71, 6.26, 18.52], [5.71, 3.15, 19.72], [2.85, 3.12, 19.91], [5.71, 0.01, 20.21], [5.71, 6.28, 20.4], [5.71, 3.17, 21.59], [4.26, 4.39, 21.69], [1.45, 4.39, 21.69], [4.16, 6.29, 21.7], [1.55, 6.29, 21.7], [4.3, 1.89, 21.7], [1.41, 1.89, 21.7], [2.85, 3.11, 21.8], [2.85, 0.01, 22.99], [2.85, 6.27, 23.18], [5.71, 3.17, 23.48], [2.85, 3.13, 23.67], [2.85, 0.04, 24.91], [1.4, 1.25, 25.01], [4.31, 1.25, 25.01], [1.3, 3.15, 24.95], [4.41, 3.15, 24.95], [4.32, 5.06, 25.02], [1.39, 5.06, 25.03], [2.85, 6.26, 25.13], [2.85, 3.18, 26.27], [0.0, 3.13, 26.44], [2.86, 0.03, 26.87], [2.86, 6.28, 27.05], [2.86, 3.2, 28.05], [1.39, 4.33, 28.46], [4.31, 4.34, 28.45], [1.3, 6.31, 28.38], [4.41, 6.31, 28.41], [1.47, 1.98, 28.44], [4.24, 1.97, 28.4], [5.7, 3.11, 28.21], [0.0, 0.03, 29.55], [0.02, 6.28, 29.87], [0.0, 0.03, 7.06], [2.85, 12.54, 7.31], [2.85, 9.45, 8.63], [1.39, 10.6, 8.43], [4.32, 10.61, 8.43], [1.33, 12.56, 8.44], [4.38, 12.56, 8.45], [1.45, 8.23, 8.43], [4.26, 8.24, 8.43], [5.71, 9.38, 8.79], [2.85, 12.6, 9.8], [5.71, 12.55, 9.93], [2.85, 9.46, 10.4], [0.0, 9.41, 10.58], [5.71, 6.33, 11.73], [4.24, 7.53, 11.82], [1.47, 7.52, 11.82], [4.15, 9.43, 11.89], [1.56, 9.43, 11.89], [1.46, 11.34, 11.82], [4.25, 11.34, 11.82], [5.71, 12.54, 11.93], [5.71, 9.45, 13.17], [2.85, 9.41, 13.36], [5.71, 6.31, 13.66], [5.71, 12.57, 13.85], [5.71, 9.47, 15.04], [4.26, 10.69, 15.14], [1.45, 10.69, 15.14], [4.16, 12.59, 15.15], [1.55, 12.59, 15.15], [4.3, 8.19, 15.15], [1.41, 8.19, 15.15], [2.85, 9.41, 15.25], [5.71, 12.6, 16.44], [2.85, 12.57, 16.63], [5.71, 9.46, 16.93], [2.85, 9.43, 17.12], [2.85, 6.32, 18.32], [1.41, 7.54, 18.42], [4.3, 7.54, 18.42], [1.3, 9.44, 18.42], [4.41, 9.44, 18.42], [4.3, 11.34, 18.43], [1.41, 11.34, 18.43], [2.85, 12.56, 18.52], [2.85, 9.45, 19.72], [5.71, 9.42, 19.91], [2.85, 6.31, 20.21], [2.85, 12.58, 20.4], [2.85, 9.47, 21.59], [1.41, 10.69, 21.69], [4.3, 10.69, 21.69], [1.3, 12.59, 21.7], [4.41, 12.59, 21.7], [1.45, 8.19, 21.7], [4.26, 8.19, 21.7], [5.71, 9.41, 21.8], [5.71, 6.31, 22.99], [5.71, 12.57, 23.18], [2.85, 9.47, 23.48], [5.71, 9.43, 23.67], [5.71, 6.34, 24.91], [4.25, 7.54, 25.02], [1.46, 7.54, 25.02], [4.16, 9.45, 24.95], [1.56, 9.45, 24.95], [1.46, 11.35, 25.02], [4.25, 11.35, 25.02], [0.0, 12.56, 25.12], [0.0, 9.46, 26.27], [2.85, 9.41, 26.44], [5.7, 6.33, 26.9], [0.01, 12.59, 27.03], [5.71, 9.5, 28.05], [4.26, 10.65, 28.39], [1.46, 10.64, 28.43], [4.16, 0.01, 28.39], [1.55, 0.0, 28.36], [4.33, 8.27, 28.45], [1.39, 8.28, 28.47], [2.86, 9.42, 28.21], [2.84, 6.33, 29.59], [2.85, 12.58, 29.82], [4.17, 8.41, 53.42], [1.31, 10.51, 53.18], [1.31, 8.41, 50.3], [4.17, 10.51, 50.42], [4.17, 8.41, 47.37], [1.31, 10.51, 47.37], [1.31, 8.41, 44.36], [4.17, 10.51, 44.36], [4.17, 8.41, 41.35], [1.31, 10.51, 41.35], [1.31, 8.41, 38.34], [4.17, 10.51, 38.34], [4.14, 8.43, 35.44], [1.29, 10.51, 35.38], [1.24, 8.24, 31.95], [4.08, 10.26, 32.61], [4.17, 0.01, 53.42], [1.31, 2.11, 53.18], [1.31, 0.01, 50.3], [4.17, 2.11, 50.42], [4.17, 0.01, 47.37], [1.31, 2.11, 47.37], [1.31, 0.01, 44.36], [4.17, 2.11, 44.36], [4.17, 0.01, 41.35], [1.31, 2.11, 41.35], [1.31, 0.01, 38.34], [4.17, 2.11, 38.34], [4.14, 0.01, 35.22], [1.28, 2.11, 35.39], [1.23, 0.01, 32.22], [4.17, 2.35, 32.61], [4.17, 4.21, 53.42], [1.31, 6.31, 53.18], [1.31, 4.21, 50.3], [4.17, 6.31, 50.42], [4.17, 4.21, 47.37], [1.31, 6.31, 47.37], [1.31, 4.21, 44.36], [4.17, 6.31, 44.36], [4.17, 4.21, 41.35], [1.31, 6.31, 41.35], [1.31, 4.21, 38.34], [4.17, 6.31, 38.34], [4.15, 4.18, 35.43], [1.29, 6.31, 35.29], [1.33, 4.39, 31.94], [4.13, 6.32, 32.88]], "relaxed_positions_A": [[2.86, 6.33, 7.06], [5.71, 6.24, 7.31], [5.71, 3.15, 8.63], [4.25, 4.3, 8.43], [1.46, 4.3, 8.43], [4.19, 6.26, 8.44], [1.53, 6.26, 8.45], [4.3, 1.93, 8.43], [1.41, 1.94, 8.43], [2.85, 3.08, 8.79], [5.71, 6.3, 9.8], [2.85, 6.25, 9.93], [5.71, 3.16, 10.4], [2.86, 3.11, 10.58], [2.85, 0.03, 11.73], [1.39, 1.23, 11.82], [4.32, 1.22, 11.82], [1.3, 3.13, 11.89], [4.41, 3.13, 11.89], [4.31, 5.04, 11.82], [1.4, 5.04, 11.82], [2.85, 6.24, 11.93], [2.85, 3.15, 13.17], [5.71, 3.11, 13.36], [2.85, 0.01, 13.66], [2.85, 6.27, 13.85], [2.85, 3.17, 15.04], [1.41, 4.39, 15.14], [4.3, 4.39, 15.14], [1.3, 6.29, 15.15], [4.41, 6.29, 15.15], [1.45, 1.89, 15.15], [4.26, 1.89, 15.15], [5.71, 3.11, 15.25], [2.85, 6.3, 16.44], [5.71, 6.27, 16.63], [2.85, 3.16, 16.93], [5.71, 3.13, 17.12], [5.71, 0.02, 18.32], [4.26, 1.24, 18.42], [1.45, 1.24, 18.42], [4.16, 3.14, 18.42], [1.55, 3.14, 18.42], [1.45, 5.04, 18.43], [4.26, 5.04, 18.43], [5.71, 6.26, 18.52], [5.71, 3.15, 19.72], [2.85, 3.12, 19.91], [5.71, 0.01, 20.21], [5.71, 6.28, 20.4], [5.71, 3.17, 21.59], [4.26, 4.39, 21.69], [1.45, 4.39, 21.69], [4.16, 6.29, 21.7], [1.55, 6.29, 21.7], [4.3, 1.89, 21.7], [1.41, 1.89, 21.7], [2.85, 3.11, 21.8], [2.85, 0.01, 22.99], [2.85, 6.27, 23.18], [5.71, 3.17, 23.48], [2.85, 3.13, 23.67], [2.86, 0.03, 24.92], [1.41, 1.24, 25.01], [4.3, 1.24, 25.01], [1.3, 3.15, 24.95], [4.41, 3.15, 24.95], [4.31, 5.05, 25.02], [1.4, 5.05, 25.02], [2.85, 6.27, 25.14], [2.85, 3.17, 26.26], [0.0, 3.11, 26.45], [2.86, 0.02, 26.88], [2.85, 6.29, 27.05], [2.86, 3.2, 28.04], [1.4, 4.34, 28.43], [4.3, 4.34, 28.43], [1.29, 6.31, 28.38], [4.41, 6.31, 28.41], [1.47, 1.98, 28.45], [4.24, 1.97, 28.41], [5.7, 3.11, 28.2], [-0.0, 0.05, 29.59], [0.01, 6.26, 29.89], [0.0, 0.03, 7.06], [2.85, 12.54, 7.31], [2.85, 9.45, 8.63], [1.39, 10.6, 8.43], [4.32, 10.61, 8.43], [1.33, 12.56, 8.44], [4.38, 12.56, 8.45], [1.45, 8.23, 8.43], [4.26, 8.24, 8.43], [5.71, 9.38, 8.79], [2.85, 12.6, 9.8], [5.71, 12.55, 9.93], [2.85, 9.46, 10.4], [0.0, 9.41, 10.58], [5.71, 6.33, 11.73], [4.24, 7.53, 11.82], [1.47, 7.52, 11.82], [4.15, 9.43, 11.89], [1.56, 9.43, 11.89], [1.46, 11.34, 11.82], [4.25, 11.34, 11.82], [5.71, 12.54, 11.93], [5.71, 9.45, 13.17], [2.85, 9.41, 13.36], [5.71, 6.31, 13.66], [5.71, 12.57, 13.85], [5.71, 9.47, 15.04], [4.26, 10.69, 15.14], [1.45, 10.69, 15.14], [4.16, 12.59, 15.15], [1.55, 12.59, 15.15], [4.3, 8.19, 15.15], [1.41, 8.19, 15.15], [2.85, 9.41, 15.25], [5.71, 12.6, 16.44], [2.85, 12.57, 16.63], [5.71, 9.46, 16.93], [2.85, 9.43, 17.12], [2.85, 6.32, 18.32], [1.41, 7.54, 18.42], [4.3, 7.54, 18.42], [1.3, 9.44, 18.42], [4.41, 9.44, 18.42], [4.3, 11.34, 18.43], [1.41, 11.34, 18.43], [2.85, 12.56, 18.52], [2.85, 9.45, 19.72], [5.71, 9.42, 19.91], [2.85, 6.31, 20.21], [2.85, 12.58, 20.4], [2.85, 9.47, 21.59], [1.41, 10.69, 21.69], [4.3, 10.69, 21.69], [1.3, 12.59, 21.7], [4.41, 12.59, 21.7], [1.45, 8.19, 21.7], [4.26, 8.19, 21.7], [5.71, 9.41, 21.8], [5.71, 6.31, 22.99], [5.71, 12.57, 23.18], [2.85, 9.47, 23.48], [5.71, 9.43, 23.67], [5.71, 6.33, 24.92], [4.26, 7.54, 25.01], [1.45, 7.54, 25.01], [4.15, 9.45, 24.95], [1.56, 9.45, 24.95], [1.45, 11.35, 25.02], [4.26, 11.35, 25.02], [0.0, 12.57, 25.14], [0.0, 9.46, 26.26], [2.85, 9.41, 26.45], [5.7, 6.33, 26.88], [0.01, 12.58, 27.05], [5.71, 9.51, 28.04], [4.27, 10.66, 28.39], [1.45, 10.64, 28.43], [4.15, 0.01, 28.41], [1.55, 0.01, 28.38], [4.33, 8.28, 28.45], [1.39, 8.28, 28.44], [2.87, 9.43, 28.21], [2.84, 6.34, 29.6], [2.85, 12.53, 29.87], [4.14, 8.41, 53.65], [1.28, 10.51, 53.4], [1.29, 8.41, 50.52], [4.15, 10.52, 50.64], [4.14, 8.41, 47.59], [1.29, 10.52, 47.59], [1.29, 8.41, 44.58], [4.14, 10.52, 44.58], [4.14, 8.41, 41.57], [1.29, 10.52, 41.57], [1.29, 8.41, 38.56], [4.14, 10.52, 38.56], [4.14, 8.63, 35.68], [1.29, 10.53, 35.49], [1.15, 8.56, 31.57], [4.03, 10.3, 32.64], [4.14, 0.01, 53.65], [1.28, 2.11, 53.4], [1.29, 0.01, 50.52], [4.15, 2.12, 50.64], [4.14, 0.01, 47.59], [1.29, 2.11, 47.59], [1.29, 0.01, 44.58], [4.14, 2.11, 44.58], [4.14, 0.01, 41.57], [1.29, 2.11, 41.57], [1.29, 0.01, 38.56], [4.14, 2.11, 38.56], [4.14, 0.01, 35.38], [1.29, 2.09, 35.49], [1.23, 0.0, 32.32], [4.23, 2.3, 32.63], [4.14, 4.21, 53.65], [1.28, 6.31, 53.4], [1.29, 4.21, 50.52], [4.15, 6.32, 50.64], [4.14, 4.21, 47.59], [1.29, 6.31, 47.59], [1.29, 4.21, 44.58], [4.14, 6.31, 44.58], [4.14, 4.21, 41.57], [1.29, 6.31, 41.57], [1.29, 4.21, 38.56], [4.14, 6.31, 38.56], [4.15, 4.0, 35.66], [1.26, 6.32, 33.96], [1.45, 4.08, 31.58], [4.12, 6.33, 33.45]], "largest_force_eV_per_A": 0.054}, "notes_on_the_results": {"warnings": ["Alone, the slab of AlWO₄ has states deep in its gap, as a face that isn't fully reconstructed does. Its bare levels, the dipole and the work may therefore be far from a real surface's, and so may the line-up where the crystals hardly bond.", "The joined cell has next to no gap in r²SCAN, so the offsets depend on how the states there are filled.", "The joined cell has rearranged, moving an atom of Au in CsAu by 1.6 Å, and another search could end elsewhere."]}, "run_times": ["structure search with the learned potential PET-MAD and D3 (216 atoms): 573 s on 16 vCPUs (Intel Xeon).", "r²SCAN+rVV10 potentials and edges of a bulk crystal in our DFT code, 2 runs (2 to 12 atoms): 4 to 7 s each on 16 vCPUs (AMD EPYC, Intel Xeon).", "HSE06 band edges of a bulk crystal in our DFT code, 2 runs (2 to 12 atoms): 5 to 13 s each on 16 vCPUs (AMD EPYC).", "r²SCAN+rVV10 relaxation of a slab in our DFT code, 3 runs (48 to 216 atoms): 65 to 1,238 s each on 16 vCPUs (AMD EPYC, Intel Xeon).", "r²SCAN+rVV10 single point of a slab in our DFT code, 3 runs (48 to 216 atoms): 36 to 371 s each on 16 vCPUs (Intel Xeon)."]}